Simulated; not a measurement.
{"material": "I-4 Ni₃P(110) on F-43m AlSb(110)", "family": "metals on semiconductors and insulators", "design": {"substrate": "AlSb", "film": "Ni3P", "fit": 1}, "method": "One abrupt interface between two stoichiometric slabs in vacuum, at 0 K, with the film strained to the substrate. Indices are on the axes of each space group's standard setting. Each crystal was relaxed beforehand in r²SCAN+rVV10 in VASP. The learned potential PET-MAD ranked its faces and endings, and with D3 chose the arrangement, and but for magnetic metals and some other magnets set the film's thinning and inner displacements and each slab's far face, which DFT holds as they are. r²SCAN+rVV10 in our DFT code (PAW, 480 eV, dipole correction) relaxed up to 6 Å on each side of the interface, and the same atoms of each slab alone, for up to three pairs of endings. The values are those of the pair with the highest work of separation less the cost of its two cuts, which is the potential's less what the bare slabs gain in DFT. Band edges are those of the unstrained bulk crystals in HSE06, plus any spin–orbit shift from r²SCAN in VASP, lined up by the atoms' potentials in each slab's middle, and followed to the interface along any field there.", "check_against_measurements": {"summary": "The barriers were compared with published measurements on 249 pairs, whatever face was measured and with a pair's two barriers related by its measured gap, and were 0.45 eV off for electrons and 0.53 for holes (root mean square), with the largest misses on wide gaps. Their differences between two substrates under one metal beat predicting none, though for electrons only narrowly without the gaps of over 5 eV, but those between two metals on one substrate didn't: they were 0.44 eV off against 0.38, though 70% of those measured at 0.2 eV or more had the right sign. The works were compared with those of 62 pairs, mostly from liquid drops on ceramics or glass and then raised by 28% (the median by which the solid metals' calculated surface energies exceed their liquids' measured surface tensions), and were 0.76 J/m² too high on average, most of all on nitrides, SiC and diamond, and their differences were worse than predicting none (1.04 against 0.54 J/m²). The dipole is unchecked. Where two metals' barriers were calculated to differ by 0.65 eV or more, the measured difference was typically a third of that, so a ranking of metals is the calculation's, and may not hold in real contacts. The 25 electron barriers that were calculated at 0.6 eV or less, with 1.5 eV or more for holes, were 0.5 eV too low on average. About a fifth of the library was added after this comparison: most of its magnets, ordered alloys and semimetals, every crystal of over 24 atoms, and those with Pr, Nd or a noble gas. Eleven electron barriers with those metals, seven of them Cr's, were then 0.77 eV off, or 0.43 without Cr on BN, which was 2.2 eV too low. Three more were stopped unfinished.", "properties": {"electron barrier": {"bar": "missed, with an error in a change of substrate of 0.63 eV, against a bar of 0.40 and 1.31 for predicting no change", "least_change_taken_as_resolved": "0.65 eV"}, "hole barrier": {"bar": "missed, with an error in a change of substrate of 0.80 eV, against a bar of 0.40 and 1.71 for predicting no change", "least_change_taken_as_resolved": "0.8 eV"}}, "failed": {"a barrier's change between two metals on one substrate": "an error of 0.44 eV, against a bar of 0.40 and 0.38 for predicting no change", "work of separation": "an error in a change of 1.04 J/m², against a bar of 0.45 and 0.54 for predicting no change"}}, "known_limit": "Against measurements of liquid metals on crystals with a gap, this method's works of separation did worse than predicting no change. They are those of ideal, clean faces, and can be many times the measured ones, above all on diamond, SiC and nitrides. Our DFT code often warns that a k-mesh, which is shifted off Γ, lacks the crystal's symmetry. For 107 bulk crystals with that warning, the HSE06 gaps were within 0.1 eV of VASP's. Its effect on the slabs is untested.", "warnings": ["Nothing tests how far the two crystals would react in time, or whether this interface could be grown. Other faces, endings or oxygen contents can give very different values."], "substrate": {"formula": "AlSb", "space_group": "F-43m", "lattice_lengths_A": [6.165, 6.165, 6.165], "face": "(110)", "cells_in_the_ending": 1, "outer_planes_before_relaxing": "AlSb, AlSb at 2.2 Å", "on_the_relaxed_bare_face": "each element's outermost atom lies at a depth of 0.0 Å for Sb and 0.8 Å for Al", "hse06_gap_eV": 1.55, "r2scan_rvv10_gap_without_spin_orbit_coupling_eV": 1.45, "spin_orbit_coupling_included": true, "bare_ionisation_energy_eV": 5.07, "bare_electron_affinity_eV": 3.51}, "film": {"formula": "Ni3P", "space_group": "I-4", "lattice_lengths_A": [8.844, 8.844, 4.317], "face": "(110)", "cells_in_the_ending": 1, "outer_planes_before_relaxing": "Ni₂, NiP at 0.4 Å, P at 1.0 Å, Ni at 1.3 Å", "on_the_relaxed_bare_face": "each element's outermost atom lies at a depth of 0.0 Å for Ni and 0.2 Å for P", "note": "The lattice lengths are the unstrained crystal's, and the bare levels the strained film's.", "bare_work_function_eV": 4.88}, "fit": "2 cells of Ni₃P(110) on 2 of AlSb(110), with [001] along [1-10], in 53.8 Å² and 108 atoms; the film is strained by +1.0% and −1.4% in the plane and +0.3% along its normal", "values": {"electron_barrier_eV": 0.94, "hole_barrier_eV": 0.61, "work_of_separation_J_per_m2": 1.67, "shortest_distance_across_A": 2.35, "interface_dipole_eV": 0.43}, "standard_errors": {}, "definitions": {"electron_barrier_eV": "The substrate's conduction edge less the Fermi level.", "hole_barrier_eV": "The Fermi level less the substrate's valence edge.", "work_of_separation_J_per_m2": "The energy to part the interface into two relaxed slabs, with the film still strained.", "shortest_distance_across_A": "The shortest distance between an atom of the substrate and one of the film.", "interface_dipole_eV": "How far joining raises the film's levels against the substrate's, from where a common vacuum level puts them."}, "search": ["the learned potential PET-MAD, with D3's dispersion, relaxed 32 placings, and has a work of separation of 1.74 J/m² for this one", "AlSb ends, before relaxing and in one cell of its face, in AlSb, AlSb at 2.2 Å", "Ni₃P ends, before relaxing and in one cell of its face, in Ni₂, NiP at 0.4 Å, P at 1.0 Å, Ni at 1.3 Å"], "other_endings": [], "bonding": "shortest distance across 2.35 Å (Ni–Al, the film's atom first); contacts within 1.17 times their covalent radii and 0.7 Å of both atoms' shortest: Ni–Al 11.2 per nm² at 2.35–2.80 Å, Ni–Sb 9.3 per nm² at 2.52–2.79 Å, P–Al 3.7 per nm² at 2.56–2.66 Å, P–Sb 1.9 per nm² at 2.87 Å", "structure": {"cell_A": [[4.359, 0.0, 0.0], [0.0, 12.33, 0.0], [0.0, 0.0, 48.0]], "symbols": "Al Sb Al Sb Al Sb Al Sb Al Sb Al Sb Al Sb Al Sb Al Sb Al Sb Al Sb Al Sb Al Sb Al Sb Al Sb Al Sb Al Sb Al Sb Al Sb Al Sb Al Sb Al Sb Ni Ni P Ni P Ni Ni Ni Ni Ni Ni P Ni P Ni Ni Ni Ni P Ni P Ni Ni Ni Ni Ni Ni P Ni P Ni Ni Ni Ni P Ni P Ni Ni Ni Ni Ni Ni P Ni P Ni Ni Ni Ni P Ni P Ni Ni Ni Ni Ni Ni P Ni P Ni Ni", "substrate_atoms": 44, "positions_from_the_learned_potential_A": [[4.35, 0.49, 7.45], [2.18, 1.73, 6.64], [2.18, 3.06, 8.97], [0.0, 4.61, 9.11], [4.36, 0.02, 11.27], [2.18, 1.57, 11.22], [2.18, 3.08, 13.43], [0.0, 4.62, 13.43], [0.0, 0.0, 15.61], [2.18, 1.54, 15.61], [2.18, 3.08, 17.79], [0.0, 4.62, 17.79], [0.0, 0.0, 19.97], [2.18, 1.54, 19.97], [2.18, 3.08, 22.15], [0.0, 4.62, 22.15], [4.34, 0.1, 24.26], [2.16, 1.63, 24.37], [2.25, 3.18, 26.57], [0.04, 4.72, 26.79], [0.32, 12.05, 28.5], [2.44, 1.28, 28.46], [4.35, 6.65, 7.45], [2.18, 7.9, 6.64], [2.18, 9.22, 8.97], [0.0, 10.77, 9.11], [4.36, 6.19, 11.27], [2.18, 7.74, 11.22], [2.18, 9.25, 13.43], [0.0, 10.79, 13.43], [0.0, 6.17, 15.61], [2.18, 7.71, 15.61], [2.18, 9.25, 17.79], [0.0, 10.79, 17.79], [0.0, 6.17, 19.97], [2.18, 7.71, 19.97], [2.18, 9.25, 22.15], [0.0, 10.79, 22.15], [0.02, 6.04, 24.41], [2.2, 7.55, 24.21], [2.08, 9.24, 26.17], [4.28, 10.72, 26.29], [4.04, 6.21, 29.12], [2.13, 8.09, 28.55], [2.73, 8.15, 41.36], [3.73, 5.79, 41.28], [0.55, 7.56, 41.18], [2.63, 3.55, 41.05], [0.47, 4.06, 40.71], [1.64, 5.88, 40.26], [1.56, 8.41, 39.28], [3.71, 7.19, 39.21], [3.71, 4.81, 38.89], [1.54, 3.62, 38.77], [1.61, 6.2, 37.87], [0.38, 8.07, 37.54], [2.55, 8.45, 36.97], [0.55, 4.53, 37.0], [3.72, 6.32, 36.64], [2.75, 3.95, 36.6], [0.58, 8.06, 35.3], [1.54, 5.69, 35.27], [2.75, 7.48, 34.92], [0.34, 3.57, 34.9], [2.54, 3.95, 34.31], [3.78, 5.8, 34.01], [3.78, 8.4, 33.17], [1.54, 7.18, 33.07], [1.53, 4.86, 32.63], [3.72, 3.6, 32.53], [3.85, 6.23, 31.62], [2.6, 8.08, 31.41], [0.4, 8.47, 30.6], [2.71, 4.51, 30.72], [1.68, 6.35, 30.37], [0.52, 4.02, 30.4], [0.55, 1.99, 41.36], [1.55, 11.96, 41.28], [2.73, 1.39, 41.18], [0.45, 9.71, 41.05], [2.65, 10.22, 40.71], [3.82, 12.05, 40.26], [3.74, 2.25, 39.28], [1.53, 1.02, 39.21], [1.53, 10.97, 38.89], [3.72, 9.78, 38.77], [3.79, 0.04, 37.87], [2.56, 1.9, 37.54], [0.37, 2.29, 36.97], [2.73, 10.69, 37.0], [1.54, 0.16, 36.64], [0.57, 10.11, 36.6], [2.73, 1.89, 35.27], [3.72, 11.86, 35.26], [0.53, 1.32, 34.88], [2.52, 9.74, 34.89], [0.37, 10.13, 34.3], [1.6, 11.97, 34.02], [1.52, 2.25, 33.12], [3.67, 1.02, 33.02], [3.65, 10.98, 32.58], [1.53, 9.78, 32.5], [1.49, 0.03, 31.66], [0.33, 1.92, 31.26], [2.47, 2.36, 30.72], [0.47, 10.68, 30.65], [3.59, 0.14, 30.53], [2.64, 9.96, 30.29]], "relaxed_positions_A": [[4.35, 0.49, 7.45], [2.18, 1.73, 6.64], [2.18, 3.06, 8.97], [0.0, 4.61, 9.11], [4.36, 0.02, 11.27], [2.18, 1.57, 11.22], [2.18, 3.08, 13.43], [0.0, 4.62, 13.43], [0.0, 0.0, 15.61], [2.18, 1.54, 15.61], [2.18, 3.08, 17.79], [0.0, 4.62, 17.79], [0.0, 0.0, 19.97], [2.18, 1.54, 19.97], [2.18, 3.08, 22.15], [0.0, 4.62, 22.15], [4.35, 0.1, 24.27], [2.17, 1.64, 24.37], [2.27, 3.18, 26.6], [0.06, 4.74, 26.77], [0.35, 12.06, 28.52], [2.46, 1.28, 28.47], [4.35, 6.65, 7.45], [2.18, 7.9, 6.64], [2.18, 9.22, 8.97], [0.0, 10.77, 9.11], [4.36, 6.19, 11.27], [2.18, 7.74, 11.22], [2.18, 9.25, 13.43], [0.0, 10.79, 13.43], [0.0, 6.17, 15.61], [2.18, 7.71, 15.61], [2.18, 9.25, 17.79], [0.0, 10.79, 17.79], [0.0, 6.17, 19.97], [2.18, 7.71, 19.97], [2.18, 9.25, 22.15], [0.0, 10.79, 22.15], [0.02, 6.06, 24.41], [2.2, 7.57, 24.21], [2.08, 9.25, 26.19], [4.28, 10.73, 26.3], [4.04, 6.14, 29.15], [2.3, 8.11, 28.58], [2.72, 8.15, 41.4], [3.72, 5.79, 41.32], [0.54, 7.55, 41.22], [2.62, 3.55, 41.09], [0.46, 4.05, 40.76], [1.62, 5.88, 40.3], [1.55, 8.41, 39.32], [3.7, 7.18, 39.25], [3.7, 4.81, 38.93], [1.53, 3.62, 38.81], [1.6, 6.2, 37.91], [0.37, 8.06, 37.58], [2.54, 8.45, 37.01], [0.53, 4.53, 37.04], [3.71, 6.32, 36.68], [2.74, 3.95, 36.64], [0.58, 8.05, 35.32], [1.54, 5.68, 35.3], [2.74, 7.47, 34.94], [0.35, 3.55, 34.93], [2.55, 3.95, 34.35], [3.78, 5.79, 34.04], [3.78, 8.38, 33.18], [1.53, 7.16, 33.09], [1.52, 4.84, 32.66], [3.72, 3.6, 32.55], [3.83, 6.23, 31.66], [2.57, 8.09, 31.43], [0.35, 8.47, 30.54], [2.68, 4.52, 30.76], [1.66, 6.35, 30.4], [0.49, 4.0, 30.43], [0.54, 1.99, 41.4], [1.54, 11.96, 41.32], [2.72, 1.39, 41.22], [0.44, 9.71, 41.09], [2.64, 10.22, 40.76], [3.8, 12.05, 40.3], [3.73, 2.24, 39.32], [1.52, 1.02, 39.25], [1.52, 10.97, 38.93], [3.7, 9.78, 38.81], [3.78, 0.03, 37.91], [2.55, 1.9, 37.58], [0.36, 2.28, 37.01], [2.71, 10.69, 37.04], [1.53, 0.15, 36.68], [0.56, 10.11, 36.64], [2.72, 1.89, 35.3], [3.7, 11.84, 35.29], [0.52, 1.31, 34.92], [2.51, 9.72, 34.9], [0.36, 10.13, 34.33], [1.58, 11.96, 34.03], [1.53, 2.25, 33.15], [3.67, 1.01, 33.04], [3.62, 10.98, 32.62], [1.5, 9.78, 32.5], [1.49, 0.02, 31.68], [0.35, 1.92, 31.29], [2.5, 2.37, 30.74], [0.43, 10.67, 30.67], [3.59, 0.15, 30.56], [2.61, 9.98, 30.3]], "largest_force_eV_per_A": 0.021}, "run_times": ["structure search with the learned potential PET-MAD and D3 (108 atoms): 181 s on 16 vCPUs (Intel Xeon).", "r²SCAN+rVV10 potentials and edges of a bulk crystal in our DFT code (2 atoms): 8 s on 16 vCPUs (AMD EPYC).", "HSE06 band edges of a bulk crystal in our DFT code (2 atoms): 15 s on 16 vCPUs (AMD EPYC).", "r²SCAN+rVV10 relaxation of a slab in our DFT code, 3 runs (44 to 108 atoms): 34 to 601 s each on 16 vCPUs (Intel Xeon).", "r²SCAN+rVV10 single point of a slab in our DFT code, 3 runs (44 to 108 atoms): 103 to 440 s each on 16 vCPUs (Intel Xeon)."]}